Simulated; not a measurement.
{"film": "amorphous In–Ga–Zn oxide (In:Ga:Zn = 4:2:3)", "defect": "one added O", "series": "Added O atoms in amorphous In–Ga–Zn oxide (In:Ga:Zn = 4:2:3), from site to site", "method": "Plane-wave PAW DFT in our DFT code, at the one k-point (¼, ¼, ¼) and at the film's own fixed lattice. r²SCAN found the structures, with the middle of a smooth cutoff at 330 eV in the searches and then at 540 eV. HSE06, DD-PBE0 and HISS are single points at those structures, at 510 eV. DD-PBE0 has 1/ε∞ = 0.267 of exact exchange, by the film's calculated ε∞, and HISS is a double range-separated hybrid. An even number of electrons was relaxed without spin, and then tested for a lower magnetic state in r²SCAN, but in the hybrids only at a peroxide's saddles with a narrow gap. \"HSE06, relaxed\" is no single point, but has each structure converged again in HSE06. At each charge DFT relaxed starting structures about the site. Where a first round of those gave a form of the wanted sort, with an even number of electrons, a learned potential proposed more. The lowest form of that sort was taken, which needn't be the lowest in the cell. Where hops were searched, it then settled, step by step, into any lower minimum that it reaches with its charge kept, either over less than 0.2 eV or, if that minimum is no hop away, by a way no higher than its lowest hop. The film wasn't annealed about it. At −2 the added O is an oxide ion like the rest, and is taken to be the one that is left over when all O are matched to the perfect film's sites by the least movement. At 0 two O are bonded, as a peroxide. The first starts lay within about 3.5 Å of the chosen O, and were followed wherever they relaxed to. The charge −1, which has one hole within 4.2 Å of the added O, was searched from their forms. A single hole counts as trapped if two atoms have at least 0.45 of its spin in r²SCAN, by Hirshfeld's moments. r²SCAN tends to spread a hole, and to distort the film too little about it. It may find none where a hybrid would, and the hybrids' single points may bind one too weakly. That, or a missed form, would make the correlation energy U too low. So a hole was also relaxed in HSE06 directly, with the metals pushed back from one O near the defect, and the spin set there. It began from r²SCAN's lowest minimum, or from the form with no hole, and r²SCAN's starts may include its result. In \"HSE06, relaxed\", levels and comparisons between sites take the lower of the two forms, unless that hole went over 4.2 Å away. Where it's over 0.1 eV the lower, those comparisons leave out the other methods' values that involve this charge, as a film's means always do. They leave out those values in every method where HSE06's hole didn't stay at the defect, and r²SCAN's lies over 0.2 eV above one that spread or went elsewhere. A hop moves the defect by over 1.5 Å, or changes which anions are bonded to each other. It keeps its charge all the way, and in r²SCAN has a barrier back of at least 0.15 eV. Ways on which the charge leaves for a band weren't aimed at, and don't count. An oxide ion often moves by pushing on the next, so any O within 3 Å of it may make that move. But where the spare's own place moves no more than 1.5 Å, it's called a rearrangement, and isn't ranked among the ion's hops. A peroxide's paths were searched without spin, so a lower one on which its two holes part would be missed. A hop's barrier is r²SCAN's highest saddle over the start, with no zero-point energy or correction for images. Where it has several, those within 0.1 eV of that one were tested too, and some lower ones, as where its prefactor is large. So was every saddle at which a peroxide's bond is over 1.6 Å long, or shared with a third O, as the hybrids raise those. Its rate adds the waiting time over any of them that lengthens the wait by a quarter or more in some method. An untested one may still be the slowest. A rate is along that one way, and counts no time in any minimum but the start. A hop's end may fall further. A single hop may be undone, so these aren't the activation energies of diffusion. Climbing-image nudged elastic bands (NEBs) ran towards the likeliest neighbouring minima. A saddle was sought at each hump, and any that converged was relaxed down both sides, until saddles, or NEBs with no hump, joined the two ends, or a few rounds had run. The lowest hops found are given, with each sort of end in turn. Rates are from harmonic transition-state theory with quantum modes and no thermal expansion, times Skodje and Truhlar's tunnelling factor for a parabolic barrier. A prefactor is one saddle's rate divided by exp(−barrier/kT), so it includes the zero-point energy, which the barrier leaves out. Every method's rate has r²SCAN's prefactor, in which any other mode within 15 cm⁻¹ of zero counts as 15. The modes are the whole cell's, at the lower cutoff. Structures and charges are r²SCAN's. A way that was still unjoined after a few rounds of NEBs was dropped, unless those put it under every joined hop, in which case more were run. In, Ga and Zn count as bonded to O, F or N within 2.65, 2.35 and 2.5 Å, and to Cl within 0.35 more. Two anions are bonded within 2.1 Å, or 2.3 with Cl. A metal's count of O leaves out an added O₂. Its bond to O is broken or made if it passes that length by 0.15 Å on both sides.", "film's_making": "The film is modelled by 6 cubic, periodic and stoichiometric cells of 168 atoms, with no surface and no hydrogen of their own. A learned potential cooled each from a melt, at 10 K/ps from 1,900 to 700 K, at no pressure. 2 more of this film's cells were dropped for beginning to crystallise. r²SCAN relaxed the cells to zero pressure, though a cube keeps a shear stress of about 1 GPa, and aged them: it put a vacancy (neutral, and +2) or a proton at each O, or a hydride beside each metal atom, relaxed, undid that and relaxed again, and kept any form that was over 0.04 eV lower with no O–O or metal–metal bond. A wider search can still find lower ones. A sputtered or ALD film isn't made so, and its structure may differ.", "known_errors": "At 14 sites of seven such defects in two compositions, r²SCAN's search was repeated with about twice the starts and paths. Two, of F and Cl in an O's place, found lower starts and hadn't ended. Of the others' 14 lowest barriers, eight stayed within 0.05 eV, and six fell, by 3 to 23%, so a lower hop is often missed. Converged again in cells four times as large, in r²SCAN at the lower cutoff, 13 barriers moved by 0.06 eV (root mean square; 4% of their mean), and one of them by about 20%. Another, which moves 26 atoms, didn't converge there. At the same structures, 94 r²SCAN barriers, none of them O₂'s, differed in VASP by 0.05 eV (root mean square; 4% of their mean), and the oxide ion's by 9%. Against the RPA at the same structures, 131 barriers of F, Cl, N₂ and the oxide ion differed by 8% in r²SCAN, 4% in HSE06, 5% in DD-PBE0 and 14% in HISS (root mean squares, over their mean of 1.3 eV). But 31 of a peroxide were on average 5% under the RPA's in r²SCAN, and 28% over it in HSE06, 33% in DD-PBE0 and 55% in HISS. These defects' prefactors weren't tested, and nor was the harmonic approximation.", "lab_check": "We know of no measured barrier or rate that is surely this defect's, so these values are unchecked.", "cell": {"atoms": "In32 Ga16 Zn24 O96", "side_Å": 13.03, "film's_density_g/cm³": 6.04}, "site": "cell 6, site 86, an O that was chosen at random, apart from its cell's others", "charges": [{"charge": "−2", "start": {"it_is": "an oxide ion", "its_anions": [{"atom": "O", "its_metals_(and_how_many_O_each_has)": "Ga at 1.90 Å (5 O), Ga at 2.12 Å (5 O), In at 2.30 Å (6 O), In at 2.36 Å (6 O)", "Bader_charge_e": -1.31}]}, "other_charges'_lowest_forms,_with_electrons_at_the_conduction_edge": {"0": {"away_Å": 5.2, "over_this_start,_with_that_move_but_no_barrier_eV": {"r²SCAN": 1.62, "HSE06": 1.79, "DD-PBE0": 2.52, "HISS": 2.44, "HSE06, relaxed": 1.86}}, "−1": {"away_Å": 0.5, "over_this_start,_with_that_move_but_no_barrier_eV": {"HSE06, relaxed": 1.64}}}, "search": "22 relaxations at neighbouring places, 16 NEBs and 16 saddles, some of which may be the same", "hops": [{"hop": "the spare oxide ion moves on", "the_spare's_place_moves,_whichever_O_takes_it,_by_Å": 4.3, "saddles_on_the_way": 2, "film's_change": {"furthest_move": "O by 1.53 Å", "move_over_0.5_Å": "10 O", "bonds_broken": "7 In–O, 3 Ga–O and 1 Zn–O", "bonds_made": "4 In–O, 2 Ga–O and 1 Zn–O"}, "saddle": {"its_unstable_mode_moves_most": "O", "moving_O's_metals": "Ga at 1.83 Å (5 O), Ga at 2.08 Å (5 O), In at 2.13 Å (6 O)", "atoms_within_3.5_Å_of_the_moving_O_xyz": "O 0.00 0.00 0.00; Ga -0.84 1.52 -0.59; Ga -0.43 -1.32 1.55; In 1.90 -0.80 -0.51; O 1.41 -1.30 1.63; Ga -1.09 -1.91 -1.40; O -1.82 -1.86 0.30; O -1.96 1.55 1.11; O 0.67 -2.02 -1.78; O -2.42 0.73 -1.36; O 0.33 2.10 -2.01; Zn -3.00 -0.05 0.42; O 0.62 2.70 1.53; O 3.07 0.64 0.54; In 1.93 1.14 2.33; O -1.32 -0.72 3.01", "imaginary_wavenumber_cm⁻¹": 73}, "end": {"it_is": "an oxide ion", "its_anions": [{"atom": "O", "its_metals_(and_how_many_O_each_has)": "Ga at 1.88 Å (5 O), Ga at 1.95 Å (5 O), In at 2.15 Å (6 O)", "Bader_charge_e": -1.31}]}, "end_over_the_start_eV": {"r²SCAN": 0.46, "HSE06": 0.43, "DD-PBE0": 0.42, "HISS": 0.39, "HSE06, relaxed": 0.43}, "barrier_eV": {"r²SCAN": 0.7, "HSE06": 0.64, "DD-PBE0": 0.63, "HISS": 0.6, "HSE06, relaxed": 0.62}, "barrier's_range_across_methods": {"eV": 0.1, "percent_of_their_mean": 15}, "zero-point_change_eV": 0.03, "other_saddles_that_slow_it": [{"over_r²SCAN's_highest_eV": {"r²SCAN": -0.12, "HSE06": -0.1, "DD-PBE0": -0.1, "HISS": -0.11}, "imaginary_wavenumber_cm⁻¹": 122, "zero-point_change_eV": 0.03, "prefactor_THz": {"100 °C": 0.62, "250 °C": 0.72, "400 °C": 0.76}}], "rates": {"100 °C": {"prefactor_THz": 4.1, "log10_of_the_rate_per_second": {"r²SCAN": 3.1, "HSE06": 3.9, "DD-PBE0": 3.9, "HISS": 4.4, "HSE06, relaxed": 4.1}, "range_in_decades": 1.3}, "250 °C": {"prefactor_THz": 4.9, "log10_of_the_rate_per_second": {"r²SCAN": 5.8, "HSE06": 6.3, "DD-PBE0": 6.3, "HISS": 6.7, "HSE06, relaxed": 6.5}, "range_in_decades": 0.9}, "400 °C": {"prefactor_THz": 5.2, "log10_of_the_rate_per_second": {"r²SCAN": 7.2, "HSE06": 7.6, "DD-PBE0": 7.6, "HISS": 7.9, "HSE06, relaxed": 7.7}, "range_in_decades": 0.7}}, "notes": ["Its rates count the other saddle given too, while the barrier and the prefactor beside them are those of r²SCAN's highest alone. A height over it is from single points at both saddles, as the search left them, with spin tested only at a narrow gap. Relaxed HSE06 takes HSE06's."]}, {"hop": "the spare oxide ion moves on", "the_spare's_place_moves,_whichever_O_takes_it,_by_Å": 7.7, "saddles_on_the_way": 2, "film's_change": {"furthest_move": "O by 2.41 Å", "move_over_0.5_Å": "6 O, 1 Zn and 1 Ga", "bonds_broken": "2 In–O, 2 Ga–O and 1 Zn–O", "bonds_made": "1 In–O, 1 Ga–O and 1 Zn–O"}, "saddle": {"its_unstable_mode_moves_most": "O", "moving_O's_metals": "In at 1.98 Å (4 O), In at 2.08 Å (6 O)", "atoms_within_3.5_Å_of_the_moving_O_xyz": "O 0.00 0.00 0.00; In 0.33 -0.77 -1.79; In -1.81 0.94 0.38; Ga -0.69 -1.67 1.90; O -1.70 -0.16 2.17; O -1.51 1.93 -1.47; O 1.11 -1.93 1.94; In 0.41 2.72 -1.11; O -0.36 2.87 0.91; O -1.38 -2.69 0.45; O 2.32 -0.29 -2.09; O 0.80 -2.82 -1.59; O 3.12 0.36 1.14; O -3.39 -0.44 -0.36", "imaginary_wavenumber_cm⁻¹": 133}, "end": {"it_is": "an oxide ion", "its_anions": [{"atom": "O", "its_metals_(and_how_many_O_each_has)": "Zn at 1.99 Å (4 O), In at 2.12 Å (6 O), Zn at 2.13 Å (5 O)", "Bader_charge_e": -1.28}]}, "end_over_the_start_eV": {"r²SCAN": 0.61, "HSE06": 0.53, "DD-PBE0": 0.53, "HISS": 0.43, "HSE06, relaxed": 0.53}, "barrier_eV": {"r²SCAN": 1.21, "HSE06": 1.16, "DD-PBE0": 1.16, "HISS": 1.13, "HSE06, relaxed": 1.15}, "barrier's_range_across_methods": {"eV": 0.09, "percent_of_their_mean": 8}, "zero-point_change_eV": 0.02, "rates": {"100 °C": {"prefactor_THz": 16.0, "log10_of_the_rate_per_second": {"r²SCAN": -3.2, "HSE06": -2.4, "DD-PBE0": -2.5, "HISS": -2.0, "HSE06, relaxed": -2.3}, "range_in_decades": 1.2}, "250 °C": {"prefactor_THz": 20.0, "log10_of_the_rate_per_second": {"r²SCAN": 1.6, "HSE06": 2.1, "DD-PBE0": 2.1, "HISS": 2.4, "HSE06, relaxed": 2.2}, "range_in_decades": 0.8}, "400 °C": {"prefactor_THz": 22.0, "log10_of_the_rate_per_second": {"r²SCAN": 4.3, "HSE06": 4.7, "DD-PBE0": 4.6, "HISS": 4.9, "HSE06, relaxed": 4.7}, "range_in_decades": 0.7}}}], "barriers_of_the_other_hops_that_were_found,_in_r²SCAN_at_the_lower_cutoff_eV": [1.28]}, {"charge": "0", "start": {"it_is": "a peroxide ion", "bonds": ["O–O at 1.482 Å"], "its_anions": [{"atom": "O", "its_metals_(and_how_many_O_each_has)": "Ga at 1.92 Å (4 O), In at 2.30 Å (6 O), Zn at 2.40 Å (6 O)", "Bader_charge_e": -0.75}, {"atom": "O", "its_metals_(and_how_many_O_each_has)": "In at 2.18 Å (6 O), In at 2.24 Å (6 O)", "Bader_charge_e": -0.68}]}, "other_charges'_lowest_forms,_with_electrons_at_the_conduction_edge": {"−1": {"away_Å": 5.2, "over_this_start,_with_that_move_but_no_barrier_eV": {"HSE06, relaxed": -0.22}}, "−2": {"away_Å": 5.2, "over_this_start,_with_that_move_but_no_barrier_eV": {"r²SCAN": -1.62, "HSE06": -1.79, "DD-PBE0": -2.52, "HISS": -2.44, "HSE06, relaxed": -1.86}}}, "search": "36 relaxations at neighbouring places, 16 NEBs and 16 saddles, some of which may be the same", "hops": [{"hop": "the O–O bond passes to another pair of O", "saddles_on_the_way": 1, "film's_change": {"furthest_move": "O by 1.16 Å", "move_over_0.5_Å": "1 O", "bonds_made": "2 Zn–O"}, "saddle": {"its_unstable_mode_moves_most": "O", "bonds": ["O–O at 1.888 Å", "O–O at 1.992 Å"], "its_anions": [{"atom": "O", "its_metals_(and_how_many_O_each_has)": "Ga at 1.86 Å (4 O), In at 2.22 Å (5 O), In at 2.41 Å (6 O)", "Bader_charge_e": -1.0}, {"atom": "O", "its_metals_(and_how_many_O_each_has)": "Ga at 1.86 Å (4 O), In at 2.21 Å (6 O), Zn at 2.22 Å (6 O)", "Bader_charge_e": -1.09}, {"atom": "O", "its_metals_(and_how_many_O_each_has)": "In at 2.12 Å (6 O), In at 2.23 Å (6 O)", "Bader_charge_e": -0.65}], "moving_O's_metals": "In at 2.12 Å (6 O), In at 2.23 Å (6 O)", "atoms_within_3.5_Å_of_the_moving_O_xyz": "O 0.00 0.00 0.00; O -0.67 1.44 1.02; O 0.77 -1.27 -1.33; In -0.91 1.34 -1.37; In -0.53 -1.71 1.33; O 1.22 1.74 -1.86; Ga 0.26 1.10 2.60; Ga 1.81 0.01 -2.20; O 0.79 -0.71 2.72; O -1.89 -2.38 -0.21; O -2.88 0.70 -0.80; O -2.09 -0.76 2.27; In -2.81 0.93 1.28; O 1.21 -2.92 1.06; In -0.67 -2.82 -1.96", "imaginary_wavenumber_cm⁻¹": 319}, "end": {"it_is": "a peroxide ion", "bonds": ["O–O at 1.510 Å"], "its_anions": [{"atom": "O", "its_metals_(and_how_many_O_each_has)": "Ga at 1.88 Å (4 O), In at 2.28 Å (5 O)", "Bader_charge_e": -0.74}, {"atom": "O", "its_metals_(and_how_many_O_each_has)": "In at 2.12 Å (5 O), In at 2.28 Å (6 O)", "Bader_charge_e": -0.68}]}, "end_over_the_start_eV": {"r²SCAN": 0.36, "HSE06": 0.4, "DD-PBE0": 0.4, "HISS": 0.47, "HSE06, relaxed": 0.39}, "barrier_eV": {"r²SCAN": 0.81, "HSE06": 1.2, "DD-PBE0": 1.25, "HISS": 1.54, "HSE06, relaxed": 1.2}, "barrier's_range_across_methods": {"eV": 0.73, "percent_of_their_mean": 61}, "zero-point_change_eV": -0.04, "rates": {"100 °C": {"prefactor_THz": 45.0, "log10_of_the_rate_per_second": {"r²SCAN": 2.7, "HSE06": -2.5, "DD-PBE0": -3.2, "HISS": -7.2, "HSE06, relaxed": -2.5}, "range_in_decades": 9.8}, "250 °C": {"prefactor_THz": 37.0, "log10_of_the_rate_per_second": {"r²SCAN": 5.7, "HSE06": 2.0, "DD-PBE0": 1.5, "HISS": -1.3, "HSE06, relaxed": 2.0}, "range_in_decades": 7.0}, "400 °C": {"prefactor_THz": 34.0, "log10_of_the_rate_per_second": {"r²SCAN": 7.4, "HSE06": 4.6, "DD-PBE0": 4.2, "HISS": 2.0, "HSE06, relaxed": 4.6}, "range_in_decades": 5.4}}}], "barriers_of_the_other_hops_that_were_found,_in_r²SCAN_at_the_lower_cutoff_eV": [1.08, 1.22, 1.34, 1.67, 1.88, 2.11, 2.28], "notes": ["In r²SCAN, HSE06, DD-PBE0, HISS and relaxed HSE06, another charge's lowest form lies under the top of every hop that was found, so it may sooner change its charge in a film that has free electrons. Doing so in place may take more."]}], "note_on_the_runs": "A run of rough relaxations has up to four, with the time of all and the steps of the longest.", "run_times": ["rough r²SCAN relaxations of a search, in our DFT code, 15 runs (169 atoms): 263 to 1,288 s each on 4 vCPUs (AMD EPYC, AMD EPYC 9755, Intel Xeon).", "rough r²SCAN bands, with their saddles and descents, in our DFT code, 32 runs (169 atoms): 251 to 6,966 s each on 4 vCPUs (AMD EPYC, AMD EPYC 9755, Intel Xeon).", "r²SCAN saddle search and single point, in our DFT code, 3 runs (169 atoms): 299 to 735 s each on 8 vCPUs (AMD EPYC 9755, Intel Xeon).", "single points in HSE06, DD-PBE0, HISS, with the search for lower states, in our DFT code, 6 runs (169 atoms): 39 to 72 s each on one H100.", "HSE06 saddle search and single point, in our DFT code, 3 runs (169 atoms): 36 to 43 s each on one H100.", "r²SCAN relaxation and single point, in our DFT code, 3 runs (169 atoms): 192 to 849 s each on 8 vCPUs (AMD EPYC, AMD EPYC 9755, Intel Xeon).", "HSE06 relaxation and single point, in our DFT code, 3 runs (169 atoms): 22 to 27 s each on one H100.", "the whole cell's rough r²SCAN force constants, by finite differences, in our DFT code, 6 runs (169 atoms): 188 to 213 s each on one H100.", "single points in r²SCAN, HSE06, DD-PBE0, HISS, with the search for lower states, in our DFT code, 2 runs (169 atoms): 42 to 52 s each on one H100."]}